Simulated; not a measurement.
{"title": "Ordered monolayers of R–PO(OH)₂ (R = butyl) on bare Pt(111)", "method": "Plane-wave PAW DFT in VASP 6.6.1, at 0 K with no vibrations. rev-vdW-DF2 relaxed the structures, and r²SCAN+rVV10, optB88-vdW and BEEF-vdW are single points on those. The three vdW-DFs use VASP's recommended PAW datasets at 500 eV, and r²SCAN+rVV10 harder ones at 600 eV. The single points have real-space projectors, a dipole correction and on a metal a finer mesh of k-points than the relaxations. Smearing is Gaussian, of 0.15 eV on a metal and otherwise 0.03, and energies are extrapolated to none. At each density, rigid molecules with extended chains were packed from random starts, the learned potential PET-MAD-S with D3 relaxed and varied the best of those, and DFT relaxed the lowest few. The free molecule is the lowest of up to four conformers, with its chain extended. A second search on the potential began from the lowest arrangements of the heads and their protons that it had found with ethyl tails.", "known_errors": "This kind of calculation missed our marks against measured monolayers, each of which was compared at its measured density, or else at the one with the lowest energy per molecule. For 33 layers the change of work function was off by 0.5 to 0.6 eV (69 to 87%, by the functional), mostly too negative, which is about as poor as guessing one value. Only 8 of those were measured from a clean face, and there rev-vdW-DF2 was off by 0.4 eV (56%). The tilts of 22 were off by 23° (109%), mostly too large. The thicknesses of 13 were off by 18%, and the densities of 18 by 19%, both mostly too small. The energies are unchecked. A second, harder search of 55 random layers found a packing over 0.1 eV lower for 3 of them, by up to 0.3 eV (16%). It moved their changes of work function, which depend strongly on the packing, by about 0.14 eV (12%) on average, and by up to 1.6 eV. Finer k-points moved 16 layers' energies by at most 0.02 eV (0.3% on average). The layer is a perfect crystal with at most three molecules in its cell, on a flat face. So small a cell can space the heads unevenly, which overstates a layer's crowding. A real layer has disordered chains, domains and pinholes, and may rebuild the face, as thiolates do on Cu, Ag and Au by binding adatoms. The search started from the stated form of the head, with acidic protons free to move, so another form may be lower. No barrier to forming the layer, or to its falling apart, was calculated. The energies leave out the entropy that a gas loses on binding, and any solvent, so they don't by themselves say which density forms. ", "face": {"name": "bare Pt(111)", "made": "The slab was cut from the bulk crystal, with 4 atomic layers. The lowest 2 are held at the bulk's places. It keeps the lattice constants of r²SCAN+rVV10, and was relaxed again in each layer's own cell."}, "molecule": {"formula": "C₄H₁₁O₃P", "smiles": "OP(=O)(O)CCCC", "R": "butyl"}, "equation": "R–PO(OH)₂ → RPO₃H* + ½ H₂", "notation": "* marks what is on the face, and a negative energy is downhill from the clean face and the gas. A tilt is from the face's normal, and the thickness runs from the clean face's highest atom to each molecule's highest, both other than H, and is averaged over the cell's molecules. The change of work function is that of the vacuum level over the face, against that under the slab.", "layers": [{"molecules_per_nm²": 5.0, "area_per_molecule_Å²": 20.0, "molecules_in_the_cell": 1, "k_points": "10×10", "energy_of_the_equation_per_molecule_eV": {"rev-vdW-DF2": -1.05, "r²SCAN+rVV10": -1.31, "optB88-vdW": -1.33, "BEEF-vdW": -0.41}, "energy_per_area_in_rev-vdW-DF2_eV_per_nm²": -5.3, "change_of_work_function_eV": {"rev-vdW-DF2": -2.35, "r²SCAN+rVV10": -2.29, "optB88-vdW": -2.28, "BEEF-vdW": -2.15}, "work_function_of_the_clean_slab_eV": {"rev-vdW-DF2": 5.99, "r²SCAN+rVV10": 5.84, "optB88-vdW": 5.99, "BEEF-vdW": 5.92}, "tilt_of_each_tail_degrees": [38], "thickness_Å": 7.5, "gauche_bonds_within_the_cell's_tails": 0, "each_molecule's_bonds_to_the_face_Å": ["O–Pt 2.14, O–Pt 2.20"], "packings_relaxed_with_the_potential": 223, "DFT's_other_packings_above_it_eV_per_molecule": [0.02, 0.09], "notes_on_the_results": {"doubts": ["One of the face's Pt has moved by 1.0 Å under the layer, and the values include that change of the face."]}}, {"molecules_per_nm²": 4.28, "area_per_molecule_Å²": 23.4, "molecules_in_the_cell": 2, "k_points": "4×9", "energy_of_the_equation_per_molecule_eV": {"rev-vdW-DF2": -1.07, "r²SCAN+rVV10": -1.27, "optB88-vdW": -1.28, "BEEF-vdW": -0.5}, "energy_per_area_in_rev-vdW-DF2_eV_per_nm²": -4.6, "change_of_work_function_eV": {"rev-vdW-DF2": -2.09, "r²SCAN+rVV10": -2.05, "optB88-vdW": -2.03, "BEEF-vdW": -1.9}, "work_function_of_the_clean_slab_eV": {"rev-vdW-DF2": 5.99, "r²SCAN+rVV10": 5.84, "optB88-vdW": 5.99, "BEEF-vdW": 5.92}, "tilt_of_each_tail_degrees": [33, 54], "thickness_Å": 7.1, "gauche_bonds_within_the_cell's_tails": 0, "each_molecule's_bonds_to_the_face_Å": ["O–Pt 2.12, O–Pt 2.21", "O–Pt 2.16, O–Pt 2.17"], "packings_relaxed_with_the_potential": 236, "DFT's_other_packings_above_it_eV_per_molecule": [0.03, 0.09, 0.1]}, {"molecules_per_nm²": 3.75, "area_per_molecule_Å²": 26.7, "molecules_in_the_cell": 1, "k_points": "8×9", "energy_of_the_equation_per_molecule_eV": {"rev-vdW-DF2": -1.11, "r²SCAN+rVV10": -1.32, "optB88-vdW": -1.35, "BEEF-vdW": -0.57}, "energy_per_area_in_rev-vdW-DF2_eV_per_nm²": -4.1, "change_of_work_function_eV": {"rev-vdW-DF2": -1.8, "r²SCAN+rVV10": -1.76, "optB88-vdW": -1.76, "BEEF-vdW": -1.62}, "work_function_of_the_clean_slab_eV": {"rev-vdW-DF2": 5.99, "r²SCAN+rVV10": 5.85, "optB88-vdW": 6.0, "BEEF-vdW": 5.92}, "tilt_of_each_tail_degrees": [62], "thickness_Å": 6.2, "gauche_bonds_within_the_cell's_tails": 0, "each_molecule's_bonds_to_the_face_Å": ["O–Pt 2.14, O–Pt 2.20"], "packings_relaxed_with_the_potential": 232, "DFT's_other_packings_above_it_eV_per_molecule": [0.0]}], "between_the_densities": {"molecules_per_nm²_with_the_lowest_energy_per_molecule": {"rev-vdW-DF2": 3.75, "r²SCAN+rVV10": 3.75, "optB88-vdW": 3.75, "BEEF-vdW": 3.75}, "one_density_is_within_0.05_eV_of_the_lowest_in_every_method": true, "energy_of_each_added_molecule_eV": {"from 3.75 to 4.28 per nm²": {"rev-vdW-DF2": -0.8, "r²SCAN+rVV10": -0.9, "optB88-vdW": -0.8, "BEEF-vdW": 0.0}, "from 4.28 to 5.00 per nm²": {"rev-vdW-DF2": -1.0, "r²SCAN+rVV10": -1.6, "optB88-vdW": -1.6, "BEEF-vdW": 0.1}}, "note": "An added molecule's energy is a small difference between two layers, which magnifies their errors several times."}, "structure_of_one_layer": {"molecules_per_nm²": 5.0, "cell_Å": [[-4.163, 2.404, 0.0], [0.0, -4.807, 0.0], [0.0, 0.0, 36.0]], "atoms_Å": ["Pt -1.39 -0.80 1.00 held", "Pt 0.00 -1.60 3.27 held", "Pt -2.81 0.33 5.57", "Pt -1.39 0.12 7.86", "Pt -2.78 1.60 1.00 held", "Pt -1.39 0.80 3.27 held", "Pt -4.14 2.74 5.57", "Pt -2.78 -2.27 7.93", "Pt 0.00 -3.21 1.00 held", "Pt -2.78 -1.60 3.27 held", "Pt -1.39 -2.07 5.58", "Pt -4.14 0.12 7.92", "O -2.69 -2.25 10.14", "P -1.34 -1.83 10.72", "O -0.11 -2.46 10.06", "O -1.17 -0.24 10.69", "C -1.34 -2.31 12.46", "C -0.06 -1.90 13.21", "C -0.00 -2.49 14.62", "C 1.24 -2.08 15.39", "H -0.21 0.04 10.54", "H -1.47 -3.40 12.47", "H -2.23 -1.86 12.93", "H 0.00 -0.80 13.26", "H 0.82 -2.23 12.62", "H -0.04 -3.60 14.54", "H -0.91 -2.20 15.18", "H 1.27 -2.53 16.39", "H 2.16 -2.37 14.86", "H 1.28 -0.98 15.52"]}, "run_times": ["rev-vdW-DF2 relaxation of a molecule in VASP, with the learned potential PET-MAD-S choosing the steps, 4 runs (19 atoms): 325 to 1,616 s each on 32 vCPUs (AMD EPYC).", "single points of a molecule in VASP, in rev-vdW-DF2, optB88-vdW, BEEF-vdW (19 atoms): 177 s on 32 vCPUs (Intel Xeon).", "single points of a molecule in VASP, in r²SCAN+rVV10 (19 atoms): 283 s on 32 vCPUs (AMD EPYC).", "rev-vdW-DF2 relaxation of a molecule in VASP, with the learned potential PET-MAD-S choosing the steps (2 atoms): 160 s on 8 vCPUs (AMD EPYC).", "single points of a molecule in VASP, in rev-vdW-DF2, optB88-vdW, BEEF-vdW (2 atoms): 206 s on 8 vCPUs (AMD EPYC).", "single points of a molecule in VASP, in r²SCAN+rVV10 (2 atoms): 183 s on 8 vCPUs (AMD EPYC).", "search over packings with the learned potential PET-MAD-S and D3, 12 runs (24 to 34 atoms): 118 to 512 s each on 16 vCPUs (AMD EPYC, Intel Xeon).", "rev-vdW-DF2 relaxation in VASP, with the learned potential PET-MAD-S choosing the steps, 14 runs (12 to 34 atoms): 689 to 3,145 s each on 16 vCPUs (AMD EPYC, Intel Xeon).", "single points in VASP, in rev-vdW-DF2, optB88-vdW, BEEF-vdW, 6 runs (12 to 34 atoms): 1,459 to 5,466 s each on 16 vCPUs (AMD EPYC).", "single points in VASP, in r²SCAN+rVV10, 6 runs (12 to 64 atoms): 1,723 to 4,337 s each on 32 vCPUs (AMD EPYC, Intel Xeon).", "single points in VASP, in rev-vdW-DF2, with spin, 2 runs (30 to 34 atoms): 721 to 875 s each on 16 vCPUs (AMD EPYC).", "search over packings with the learned potential PET-MAD-S and D3, 6 runs (52 to 64 atoms): 319 to 396 s each on 32 vCPUs (AMD EPYC, Intel Xeon).", "rev-vdW-DF2 relaxation in VASP, with the learned potential PET-MAD-S choosing the steps, 4 runs (64 atoms): 1,860 to 3,124 s each on 32 vCPUs (AMD EPYC).", "single points in VASP, in rev-vdW-DF2, optB88-vdW, BEEF-vdW, 2 runs (64 atoms): 2,220 to 3,784 s each on 32 vCPUs (AMD EPYC).", "single points in VASP, in rev-vdW-DF2, with spin (64 atoms): 1,302 s on 32 vCPUs (AMD EPYC)."]}